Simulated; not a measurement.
{"material": "P-4m2 Si₃Ge(210) [diamond structure (310)] on Pna2₁ BiInO₃(100)", "family": "junctions of semiconductors and insulators", "design": {"substrate": "BiInO3", "film": "Si3Ge", "fit": 1}, "method": "One abrupt interface between two stoichiometric slabs in vacuum, at 0 K, with the film strained to the substrate. Indices are on the axes of each space group's standard setting. Each crystal was relaxed beforehand in r²SCAN+rVV10 in VASP. The learned potential PET-MAD ranked its faces and endings, and with D3 chose the arrangement, and but for magnetic metals and some other magnets set the film's thinning and inner displacements and each slab's far face, which DFT holds as they are. r²SCAN+rVV10 in our DFT code (PAW, 480 eV, dipole correction) relaxed up to 6 Å on each side of the interface, and the same atoms of each slab alone, for up to three pairs of endings. The values are those of the pair with the highest work of separation less the cost of its two cuts, which is the potential's less what the bare slabs gain in DFT. Band edges are those of the unstrained bulk crystals in HSE06, plus any spin–orbit shift, lined up by the atoms' potentials in each slab's middle, and followed to the interface along any field there. The spin–orbit shifts of BiInO₃ are HSE06's own, on that build. They're how far the whole zone's edges move, against the mean potential, when the coupling is turned on. The spin–orbit shifts of Si₃Ge are from r²SCAN in VASP.", "check_against_measurements": {"summary": "The valence offsets were compared with published measurements on 103 pairs, whatever face was measured, and the conduction offsets on 40, many of them derived from measured gaps. They were 0.91 and 0.93 eV off (root mean square). Half of the valence offsets were within 0.38 eV, but 19 missed by over 1 eV, and the worst by 3.9 eV. Sorted afterwards, those with a face that is said to be made neutral by a partly filled plane, or with a warning of a field, did no better than predicting no change, and those with a gap of over 6 eV were about 1.2 eV off. The work and the dipole are unchecked. About a fifth of the library was added after this comparison: most of its magnets, ordered alloys and semimetals, every crystal of over 24 atoms, and those with Pr, Nd or a noble gas.", "properties": {"valence offset": {"bar": "missed, with a mean error in a change of 0.92 eV, against a bar of 0.35 and 1.76 for predicting no change", "least_change_taken_as_resolved": "0.95 eV"}, "conduction offset": {"bar": "missed, with a mean error in a change of 0.70 eV, against a bar of 0.35 and 1.42 for predicting no change", "least_change_taken_as_resolved": "0.95 eV"}}}, "warnings": ["Under this face, Si₃Ge's ordered cell has planes with unlike shares of Si and Ge, where a random alloy's are alike. So its bare levels and the values belong to this ordering and ending, and needn't be the alloy's.", "Si₃Ge is a small ordered cell, which stands for a crystal whose mixed atoms are usually disordered. Its gap and band edges may differ from a random one's by a few tenths of an eV.", "Nothing tests how far the two crystals would react in time, or whether this interface could be grown. Other faces, endings or oxygen contents can give very different values."], "caution": "Some of these results are doubtful; see the notes after them.", "substrate": {"formula": "BiInO3", "space_group": "Pna2_1", "lattice_lengths_A": [5.972, 5.618, 8.322], "face": "(100)", "cells_in_the_ending": 1, "outer_planes_before_relaxing": "O₂, BiO at 0.9 Å, In₂O at 1.3 Å, Bi at 1.6 Å", "on_the_relaxed_bare_face": "each element's outermost atom lies at a depth of 0.0 Å for O, 0.5 Å for Bi and 1.1 Å for In", "hse06_gap_eV": 3.68, "r2scan_rvv10_gap_without_spin_orbit_coupling_eV": 3.42, "spin_orbit_coupling_included": true, "bare_ionisation_energy_eV": 6.91, "bare_electron_affinity_eV": 3.23}, "film": {"formula": "Si3Ge", "space_group": "P-4m2", "lattice_lengths_A": [3.868, 3.868, 5.496], "face": "(210)", "cells_in_the_ending": 1, "outer_planes_before_relaxing": "Si, SiGe at 0.9 Å, Si₂ at 1.7 Å, SiGe at 2.6 Å (the cut goes through a plane of Si₂, and leaves it partly filled, with Si)", "on_the_relaxed_bare_face": "each element's outermost atom lies at a depth of 0.0 Å for Si and 1.2 Å for Ge", "note": "The lattice lengths are the unstrained crystal's, and the bare levels the strained film's.", "hse06_gap_eV": 0.82, "r2scan_rvv10_gap_without_spin_orbit_coupling_eV": 0.47, "spin_orbit_coupling_included": true, "bare_ionisation_energy_eV": 5.04, "bare_electron_affinity_eV": 4.22}, "fit": "1 cell of Si₃Ge(210) on 1 of BiInO₃(100), with [001] along [010], in 46.8 Å² and 128 atoms; the film is strained by +2.2% and −3.8% in the plane and +0.5% along its normal", "values": {"valence_offset_eV": 2.47, "conduction_offset_eV": -0.38, "work_of_separation_J_per_m2": 1.68, "shortest_distance_across_A": 1.64, "interface_dipole_eV": 0.6, "alignment": "straddling (type I), with the lower conduction edge in Si₃Ge and the higher valence edge in Si₃Ge"}, "standard_errors": {}, "definitions": {"valence_offset_eV": "The film's valence edge less the substrate's.", "conduction_offset_eV": "The film's conduction edge less the substrate's.", "work_of_separation_J_per_m2": "The energy to part the interface into two relaxed slabs, with the film still strained.", "shortest_distance_across_A": "The shortest distance between an atom of the substrate and one of the film.", "interface_dipole_eV": "How far joining raises the film's levels against the substrate's, from where a common vacuum level puts them."}, "search": ["the learned potential PET-MAD, with D3's dispersion, relaxed 32 placings, and has a work of separation of 1.70 J/m² for this one", "BiInO₃ ends, before relaxing and in one cell of its face, in O₂, BiO at 0.9 Å, In₂O at 1.3 Å, Bi at 1.6 Å", "Si₃Ge ends, before relaxing and in one cell of its face, in Si, SiGe at 0.9 Å, Si₂ at 1.7 Å, SiGe at 2.6 Å (the cut goes through a plane of Si₂, and leaves it partly filled, with Si)", "Si₃Ge's indices are on its ordered cell's axes, and its (210) is the (310) face of its parent diamond structure", "the far face of Si₃Ge, away from the interface, is capped with hydrogen, which the count of atoms includes"], "other_endings": [], "bonding": "shortest distance across 1.64 Å (Si–O, the film's atom first); contacts within 1.17 times their covalent radii and 0.7 Å of both atoms' shortest: Si–O 2.1 per nm² at 1.64 Å, Ge–O 2.1 per nm² at 1.83 Å, Si–In 2.1 per nm² at 2.66 Å, Si–Bi 2.1 per nm² at 2.69 Å", "structure": {"cell_A": [[5.618, 0.0, 0.0], [0.0, 8.322, 0.0], [0.0, 0.0, 57.6]], "symbols": "O O Bi O In In O Bi O O O O Bi O In In O Bi O O O O Bi O In In O Bi O O O O Bi O In In O Bi O O O O Bi O In In O Bi O O O O Bi O In In O Bi O O O O Bi O In In O Bi O O Si Ge Si Si Si Ge Si Si Si Ge Si Si Si Ge Si Si Si Ge Si Si Si Ge Si Si Si Ge Si Si Si Ge Si Si Si Ge Si Si Si Ge Si Si Si Ge Si Si Si Ge Si Si Si Ge Si Si H H H H H H", "substrate_atoms": 70, "positions_from_the_learned_potential_A": [[3.83, 5.84, 6.53], [3.94, 1.86, 6.6], [3.04, 0.0, 7.06], [0.73, 3.95, 7.22], [5.56, 5.93, 7.65], [0.02, 2.03, 7.72], [4.98, 8.03, 7.91], [2.85, 4.31, 7.72], [1.87, 6.19, 8.49], [1.8, 1.15, 8.61], [4.52, 5.35, 9.41], [4.77, 1.95, 9.67], [5.58, 8.25, 10.22], [2.13, 3.85, 10.21], [2.78, 5.98, 10.53], [2.78, 1.85, 10.49], [3.44, 8.02, 10.81], [5.61, 4.11, 10.94], [0.9, 6.11, 11.53], [1.09, 1.2, 11.77], [3.9, 5.37, 12.29], [3.71, 1.94, 12.54], [2.82, 8.31, 13.17], [0.64, 3.87, 13.24], [5.62, 6.02, 13.52], [0.0, 1.86, 13.52], [4.98, 8.03, 13.8], [2.8, 4.15, 13.87], [1.91, 6.1, 14.5], [1.72, 1.2, 14.75], [4.52, 5.37, 15.28], [4.72, 1.94, 15.53], [5.61, 8.31, 16.16], [2.17, 3.87, 16.23], [2.81, 6.02, 16.51], [2.81, 1.86, 16.51], [3.45, 8.03, 16.79], [0.01, 4.15, 16.86], [0.9, 6.1, 17.49], [1.09, 1.2, 17.74], [3.9, 5.37, 18.27], [3.71, 1.94, 18.51], [2.82, 8.31, 19.14], [0.64, 3.87, 19.22], [5.62, 6.02, 19.49], [0.0, 1.86, 19.49], [4.98, 8.03, 19.77], [2.8, 4.15, 19.84], [1.91, 6.1, 20.47], [1.72, 1.2, 20.72], [4.52, 5.37, 21.25], [4.69, 1.91, 21.49], [0.02, 8.31, 22.11], [2.45, 3.84, 22.34], [2.86, 6.0, 22.46], [2.82, 1.77, 22.52], [3.46, 8.01, 22.76], [0.16, 3.96, 22.55], [0.89, 6.06, 23.29], [1.01, 1.32, 23.71], [3.58, 5.84, 24.53], [3.66, 1.79, 24.54], [2.91, 8.09, 25.09], [5.28, 3.9, 24.68], [0.01, 6.03, 25.17], [0.05, 1.72, 25.61], [4.97, 7.99, 25.66], [3.02, 3.87, 25.44], [1.33, 5.74, 26.74], [2.0, 0.94, 26.87], [3.58, 0.97, 50.01], [0.63, 3.65, 49.14], [1.94, 7.88, 49.11], [3.26, 6.23, 48.16], [4.7, 2.08, 48.26], [0.52, 0.4, 47.39], [1.94, 4.51, 47.36], [3.34, 2.85, 46.51], [4.71, 7.04, 46.51], [0.51, 5.33, 45.64], [1.96, 1.16, 45.64], [3.34, 7.81, 44.76], [4.7, 3.65, 44.77], [0.53, 1.97, 43.9], [1.94, 6.13, 43.9], [3.34, 4.47, 43.03], [4.7, 0.31, 43.03], [0.53, 6.97, 42.16], [1.94, 2.81, 42.16], [3.34, 1.14, 41.29], [4.7, 5.3, 41.29], [0.53, 3.64, 40.42], [1.94, 7.8, 40.42], [3.34, 6.13, 39.55], [4.7, 1.97, 39.55], [0.53, 0.31, 38.68], [1.94, 4.47, 38.68], [3.34, 2.8, 37.82], [4.7, 6.97, 37.82], [0.53, 5.3, 36.94], [1.94, 1.14, 36.95], [3.34, 7.8, 36.08], [4.7, 3.64, 36.08], [0.53, 1.97, 35.21], [1.94, 6.13, 35.21], [3.34, 4.47, 34.34], [4.7, 0.31, 34.34], [0.53, 6.97, 33.47], [1.94, 2.81, 33.47], [3.34, 1.12, 32.6], [4.69, 5.3, 32.58], [0.55, 3.65, 31.72], [1.92, 7.76, 31.72], [3.32, 6.11, 30.83], [4.78, 1.93, 30.91], [0.54, 0.21, 29.91], [1.91, 4.46, 29.92], [3.36, 2.68, 29.22], [4.39, 7.16, 29.01], [0.33, 5.27, 28.19], [2.41, 0.69, 28.43], [4.71, 3.34, 27.47], [4.58, 0.07, 50.64], [3.12, 1.9, 51.07], [0.03, 4.78, 49.97], [1.51, 2.87, 50.1], [1.11, 7.27, 50.2], [4.06, 5.71, 49.3]], "relaxed_positions_A": [[3.83, 5.84, 6.53], [3.94, 1.86, 6.6], [3.04, 0.0, 7.06], [0.73, 3.95, 7.22], [5.56, 5.93, 7.65], [0.02, 2.03, 7.72], [4.98, 8.03, 7.91], [2.85, 4.31, 7.72], [1.87, 6.19, 8.49], [1.8, 1.15, 8.61], [4.52, 5.35, 9.41], [4.77, 1.95, 9.67], [5.58, 8.25, 10.22], [2.13, 3.85, 10.21], [2.78, 5.98, 10.53], [2.78, 1.85, 10.49], [3.44, 8.02, 10.81], [5.61, 4.11, 10.94], [0.9, 6.11, 11.53], [1.09, 1.2, 11.77], [3.9, 5.37, 12.29], [3.71, 1.94, 12.54], [2.82, 8.31, 13.17], [0.64, 3.87, 13.24], [5.62, 6.02, 13.52], [0.0, 1.86, 13.52], [4.98, 8.03, 13.8], [2.8, 4.15, 13.87], [1.91, 6.1, 14.5], [1.72, 1.2, 14.75], [4.52, 5.37, 15.28], [4.72, 1.94, 15.53], [5.61, 8.31, 16.16], [2.17, 3.87, 16.23], [2.81, 6.02, 16.51], [2.81, 1.86, 16.51], [3.45, 8.03, 16.79], [0.01, 4.15, 16.86], [0.9, 6.1, 17.49], [1.09, 1.2, 17.74], [3.9, 5.37, 18.27], [3.71, 1.94, 18.51], [2.82, 8.31, 19.14], [0.64, 3.87, 19.22], [5.62, 6.02, 19.49], [0.0, 1.86, 19.49], [4.98, 8.03, 19.77], [2.8, 4.15, 19.84], [1.91, 6.1, 20.47], [1.72, 1.2, 20.72], [4.52, 5.37, 21.25], [4.68, 1.89, 21.46], [0.01, 8.34, 22.15], [2.43, 3.85, 22.28], [2.87, 6.0, 22.47], [2.82, 1.78, 22.53], [3.45, 8.02, 22.77], [0.17, 3.98, 22.59], [0.9, 6.03, 23.29], [1.0, 1.34, 23.69], [3.6, 5.83, 24.53], [3.67, 1.79, 24.53], [2.94, 8.11, 25.12], [5.32, 3.9, 24.71], [0.02, 6.02, 25.19], [0.06, 1.74, 25.63], [5.0, 7.99, 25.64], [3.01, 3.88, 25.48], [1.36, 5.76, 26.75], [2.03, 1.01, 26.85], [3.58, 1.0, 50.01], [0.63, 3.68, 49.14], [1.94, 7.91, 49.11], [3.27, 6.26, 48.16], [4.7, 2.11, 48.26], [0.53, 0.43, 47.39], [1.95, 4.54, 47.36], [3.34, 2.88, 46.5], [4.72, 7.06, 46.5], [0.51, 5.36, 45.64], [1.97, 1.19, 45.64], [3.34, 7.84, 44.76], [4.71, 3.68, 44.76], [0.54, 2.0, 43.9], [1.95, 6.16, 43.9], [3.35, 4.5, 43.03], [4.71, 0.34, 43.03], [0.54, 6.99, 42.16], [1.95, 2.83, 42.16], [3.35, 1.17, 41.29], [4.71, 5.33, 41.29], [0.54, 3.66, 40.42], [1.95, 7.83, 40.42], [3.35, 6.16, 39.55], [4.71, 2.0, 39.55], [0.54, 0.34, 38.68], [1.95, 4.5, 38.68], [3.35, 2.83, 37.81], [4.71, 6.99, 37.81], [0.54, 5.33, 36.94], [1.95, 1.17, 36.94], [3.35, 7.83, 36.08], [4.71, 3.66, 36.08], [0.54, 2.0, 35.2], [1.95, 6.16, 35.21], [3.35, 4.5, 34.34], [4.71, 0.34, 34.34], [0.54, 6.99, 33.47], [1.95, 2.83, 33.47], [3.34, 1.13, 32.59], [4.69, 5.33, 32.58], [0.55, 3.68, 31.74], [1.91, 7.78, 31.71], [3.33, 6.14, 30.82], [4.79, 1.96, 30.92], [0.53, 0.24, 29.89], [1.91, 4.48, 29.94], [3.35, 2.7, 29.25], [4.39, 7.2, 28.99], [0.34, 5.32, 28.2], [2.42, 0.71, 28.41], [4.72, 3.37, 27.5], [4.58, 0.09, 50.64], [3.13, 1.92, 51.07], [0.04, 4.8, 49.97], [1.52, 2.9, 50.1], [1.12, 7.3, 50.19], [4.07, 5.73, 49.3]], "largest_force_eV_per_A": 0.051}, "notes_on_the_results": {"warnings": ["Si₃Ge's bare levels, and so the dipole, are those of its partly filled plane, and may be far from a real surface's. So may the line-up, where the crystals hardly bond.", "The crystals have begun to react or mix, and the values include that. These atoms have lost at least half of their shortest bonds to their own crystal, and are bonded to the other: 1 O of BiInO₃ (from Bi to Ge).", "The comparison with measurements had no search of the whole zone, and took every spin–orbit shift from r²SCAN, so it doesn't test how the edges of BiInO₃ are found here."]}, "run_times": ["structure search with the learned potential PET-MAD and D3 (128 atoms): 268 s on 16 vCPUs (AMD EPYC).", "r²SCAN+rVV10 potentials and edges of a bulk crystal in our DFT code, 2 runs (4 to 20 atoms): 4 to 10 s each on 16 vCPUs (AMD EPYC).", "HSE06 band edges of a bulk crystal in our DFT code (20 atoms): 13 s on 60 vCPUs (AMD EPYC).", "HSE06 band edges of a bulk crystal in our DFT code (4 atoms): 7 s on 16 vCPUs (AMD EPYC).", "r²SCAN+rVV10 relaxation of a slab in our DFT code, 3 runs (58 to 128 atoms): 50 to 390 s each on 16 vCPUs (AMD EPYC, Intel Xeon).", "r²SCAN+rVV10 single point of a slab in our DFT code, 3 runs (58 to 128 atoms): 37 to 188 s each on 16 vCPUs (AMD EPYC, Intel Xeon).", "HSE06 band edges of BiInO₃, at listed points and over the zone, in our DFT code (20 atoms): 39 s on 16 vCPUs (Intel Xeon).", "HSE06 band edges of BiInO₃ over the zone, without and with spin–orbit coupling, each started from r²SCAN, in our DFT code (20 atoms): 426 s on 16 vCPUs (Intel Xeon).", "HSE06 band edges of Si₃Ge, at listed points and over the zone, in our DFT code (4 atoms): 11 s on 16 vCPUs (AMD EPYC)."]}